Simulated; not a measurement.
{"series": "The 180° wall on (110), in bulk KNbO₃ that is strained across its polar axis", "what_changes": "the biaxial strain", "about": "These values are gathered from the members' own records, and the series may have further members that aren't given here. A pair of members is compared in the methods that have both. The methods disagree on it if two put it in opposite orders, each by more than any stated margin, and it's otherwise too close to tell if one is within that margin. Signs are counted likewise. A percentage is null where the mean size is within the margin. Agreement between methods doesn't show that they're right.", "quantities": [{"quantity": "the wall's energy, in mJ/m²", "methods_and_checks": ["Plane-wave PAW DFT at 0 K in the DFT code. r²SCAN+rVV10, r²SCAN and PBEsol each have their own structures, and the LDA and HSE06 are single points on the first's. No directly measured wall energy was found to check these against."], "members": [{"member": "−3%", "r²SCAN+rVV10": 49.4, "r²SCAN": 63.1, "PBEsol": 50.7, "LDA": 48.8, "HSE06": 45.8}, {"member": "−2%", "r²SCAN+rVV10": 30.3, "r²SCAN": 35.4, "PBEsol": 30.0, "LDA": 30.5, "HSE06": 28.8}, {"member": "−1%", "r²SCAN+rVV10": 19.4, "r²SCAN": 22.3, "PBEsol": 19.3, "LDA": 20.0, "HSE06": 19.2}], "agreement": {"margin": 2.0, "all methods": {"on_each_member's_sign": {"agree": 3, "disagree": 0}, "on_each_pair's_order": {"agree": 3, "disagree": 0}}, "r²SCAN against r²SCAN+rVV10": {"on_each_member's_sign": {"agree": 3, "disagree": 0}, "on_each_pair's_order": {"agree": 3, "disagree": 0}, "mean_difference": 7.23, "mean_absolute_difference_as_percent_of_the_mean_size": 21.9, "mean_absolute_difference_in_changes_between_members_as_percent_of_their_mean_size": 36.0}, "PBEsol against r²SCAN+rVV10": {"on_each_member's_sign": {"agree": 3, "disagree": 0}, "on_each_pair's_order": {"agree": 3, "disagree": 0}, "mean_difference": 0.3, "mean_absolute_difference_as_percent_of_the_mean_size": 1.7, "mean_absolute_difference_in_changes_between_members_as_percent_of_their_mean_size": 5.3}, "LDA against r²SCAN+rVV10": {"on_each_member's_sign": {"agree": 3, "disagree": 0}, "on_each_pair's_order": {"agree": 3, "disagree": 0}, "mean_difference": 0.0667, "mean_absolute_difference_as_percent_of_the_mean_size": 1.4, "mean_absolute_difference_in_changes_between_members_as_percent_of_their_mean_size": 4.0}, "HSE06 against r²SCAN+rVV10": {"on_each_member's_sign": {"agree": 3, "disagree": 0}, "on_each_pair's_order": {"agree": 3, "disagree": 0}, "mean_difference": -1.77, "mean_absolute_difference_as_percent_of_the_mean_size": 5.3, "mean_absolute_difference_in_changes_between_members_as_percent_of_their_mean_size": 11.3}}}, {"quantity": "the barrier to one step of the whole wall, in mJ/m²", "methods_and_checks": ["Plane-wave PAW DFT at 0 K in the DFT code. r²SCAN+rVV10, r²SCAN and PBEsol each have their own structures, and the LDA and HSE06 are single points on the first's. These barriers are for a periodic cell, and none has been checked against a measurement. In AlN eight defects' effects on one changed by 100% of their mean size, on average, in a cell of twice the area."], "members": [{"member": "−3%", "note": "In r²SCAN+rVV10: The band didn't fully converge, and the largest force at its top is 0.02 eV/Å. In r²SCAN: The band didn't fully converge, and the largest force at its top is 0.02 eV/Å. In PBEsol: The band didn't fully converge, and the largest force at its top is 0.01 eV/Å.", "r²SCAN+rVV10": 217.5, "r²SCAN": 387.5, "PBEsol": 246.5, "LDA": 211.6, "HSE06": 256.6}, {"member": "−2%", "note": "In r²SCAN+rVV10: The band didn't fully converge, and the largest force at its top is 0.01 eV/Å. In r²SCAN: The band didn't fully converge, and the largest force at its top is 0.01 eV/Å. In PBEsol: The band didn't fully converge, and the largest force at its top is 0.02 eV/Å.", "r²SCAN+rVV10": 113.1, "r²SCAN": 174.8, "PBEsol": 113.5, "LDA": 108.1, "HSE06": 142.8}, {"member": "−1%", "note": "In r²SCAN+rVV10: The band didn't fully converge, and the largest force at its top is 0.01 eV/Å. In r²SCAN: The band didn't fully converge, and the largest force at its top is 0.02 eV/Å. In PBEsol: The band didn't fully converge, and the largest force at its top is 0.01 eV/Å.", "r²SCAN+rVV10": 62.1, "r²SCAN": 95.5, "PBEsol": 58.2, "LDA": 57.8, "HSE06": 85.6}], "agreement": {"margin": 2.0, "all methods": {"on_each_member's_sign": {"agree": 3, "disagree": 0}, "on_each_pair's_order": {"agree": 3, "disagree": 0}}, "r²SCAN against r²SCAN+rVV10": {"on_each_member's_sign": {"agree": 3, "disagree": 0}, "on_each_pair's_order": {"agree": 3, "disagree": 0}, "mean_difference": 88.4, "mean_absolute_difference_as_percent_of_the_mean_size": 67.5, "mean_absolute_difference_in_changes_between_members_as_percent_of_their_mean_size": 87.9}, "PBEsol against r²SCAN+rVV10": {"on_each_member's_sign": {"agree": 3, "disagree": 0}, "on_each_pair's_order": {"agree": 3, "disagree": 0}, "mean_difference": 8.5, "mean_absolute_difference_as_percent_of_the_mean_size": 8.5, "mean_absolute_difference_in_changes_between_members_as_percent_of_their_mean_size": 21.2}, "LDA against r²SCAN+rVV10": {"on_each_member's_sign": {"agree": 3, "disagree": 0}, "on_each_pair's_order": {"agree": 3, "disagree": 0}, "mean_difference": -5.07, "mean_absolute_difference_as_percent_of_the_mean_size": 3.9, "mean_absolute_difference_in_changes_between_members_as_percent_of_their_mean_size": 1.0}, "HSE06 against r²SCAN+rVV10": {"on_each_member's_sign": {"agree": 3, "disagree": 0}, "on_each_pair's_order": {"agree": 3, "disagree": 0}, "mean_difference": 30.8, "mean_absolute_difference_as_percent_of_the_mean_size": 23.5, "mean_absolute_difference_in_changes_between_members_as_percent_of_their_mean_size": 10.0}}}]}